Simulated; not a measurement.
{"formula": "Mg2Ir2Ge", "space_group": "C2/c", "property": "plasma frequency and Fermi velocity", "method": {"name": "r²SCAN", "program": "The DFT code and BoltzTraP2 26.3.1", "known_error": "In our tests on 28 metals, its plasma frequencies missed the measured ones by 13% in the median and were mostly too high, most of all in the magnets Fe and FeSn, at 1.7 and 2.6 times the measured."}, "notes": ["BoltzTraP2 interpolated the bands from 15429 irreducible k-points. The sums over the Fermi surface are at 300 K, without spin–orbit coupling. The plasma frequency is Drude's, unscreened. All electrons are taken to have one mean free path λ, which isn't calculated. Correlations that make electrons heavier are left out."], "values": {"plasma_frequency_eV": 1.77, "rms_fermi_velocity_1e5_m_per_s": 3.9, "resistivity_times_mean_free_path_1e-16_ohm_m2": 68.6, "lowest_plasma_frequency_eV": 1.33, "highest_plasma_frequency_eV": 2.27, "resistivity_times_mean_free_path_along_best_axis_1e-16_ohm_m2": 42.6, "resistivity_times_mean_free_path_along_worst_axis_1e-16_ohm_m2": 116}, "structure": {"cell": {"a": 9.616, "b": 5.21, "c": 7.226, "beta": 103.15}, "sites": [["Mg", "8f", 0.1475, 0.1405, 0.1489], ["Ir", "8f", 0.1346, 0.3489, 0.512], ["Ge", "4e", 0, 0.6075, 0.25]], "relaxed_in": "r²SCAN", "starting_structure": "a guess, made by putting other elements into a known structure and scaling its cell"}, "ground_state": {"method": "r²SCAN", "program": "dft", "energy_above_hull_meV_per_atom": 5, "magnetic_order": "none"}, "notes_on_the_results": {"notes": ["The plasma frequency is 2.27 eV at 15° from c, 1.57 along b and 1.33 at 15° from the normal to the bc plane, with a root mean square of 1.77. On their own k-mesh, these sums have 0.14 states per eV and atom at the Fermi level.", "The resistivity times λ is 42.6 × 10⁻¹⁶ Ω m² at 19° from c, 85.9 along b and 116 at 19° from the normal to the bc plane, with a harmonic mean of 68.6."]}, "run_times": {"this_property": ["r²SCAN single point with band energies, 25 runs (10 atoms, 240 k-points): from 13 s (bands at 128 k-points) to 88 s (bands at 1,543 k-points) on 16 vCPUs (Intel Xeon), summing to 18 min.", "BoltzTraP2, band interpolation and Boltzmann transport, 4 runs (10 atoms): from 4 s (6 bands, 128 irreducible k-points) to 33 s (6 bands, 2,732 irreducible k-points) on 4 vCPUs (Intel Xeon), summing to 48 s.", "BoltzTraP2, band interpolation and Boltzmann transport, 2 runs (10 atoms, 6 bands): 2.5 min (6,899 irreducible k-points) and 13 min (15,429 irreducible k-points) on 32 vCPUs.", "Together these used 13 vCPU-hours."]}}